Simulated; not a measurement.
{"formula": "LiGd(CN2)2", "space_group": "P2_1/m", "property": "Bader charges", "method": {"name": "r²SCAN, with Bader's analysis of the density", "program": "our DFT code", "known_error": "In our tests on over 100 crystals, our DFT code's and VASP's mean charges of an element differed by 0.01 e in the median, and by about 0.3 e at most, in perchlorates, where our DFT code's match a calculation with all the electrons."}, "notes": ["Sites are numbered by element in the order of the structure's list, and are given only where an element's atoms differ by 0.05 e or more.", "A Bader charge is not an oxidation state: in a salt it's usually smaller, and in an alloy it also counts how the atoms share the space.", "Our own script averages the atoms' charges, and gives any maximum of the density on a bond between two like atoms of a non-metal or metalloid to those atoms.", "The remaining notes are on the crystal's structure and ground state.", "The gap in r²SCAN is typically 20 to 30% too narrow, by our tests.", "r²SCAN can choose the wrong magnetic order, or give one to a crystal that really has none."], "caution": "The crystal's structure or ground state is in some doubt; see the notes after the results.", "values": {"mean_charges_e": {"Li": 0.89, "Gd": 2.17, "C": 1.74, "N": -1.63}, "charges_of_unlike_sites_e": {"N1": -1.64, "N2": -1.65, "N3": -1.59, "N4": -1.65}, "mean_basin_volumes_Å3": {"Li": 3.1, "Gd": 14.9, "C": 6.1, "N": 15.8}}, "structure": {"cell": {"a": 5.372, "b": 3.564, "c": 9.925, "beta": 100.76}, "sites": [["Li", "2e", 0.0825, 0.25, 0.3523], ["Gd", "2e", 0.5297, 0.25, 0.8096], ["C", "2e", 0.7105, 0.25, 0.469], ["C", "2e", 0.9204, 0.25, 0.1086], ["N", "2e", 0.1476, 0.25, 0.1554], ["N", "2e", 0.6898, 0.25, 0.3423], ["N", "2e", 0.6905, 0.25, 0.0666], ["N", "2e", 0.7451, 0.25, 0.5934]], "relaxed_in": "r²SCAN", "starting_structure": "a guess, made by putting other elements into another crystal's structure, and relaxing or resizing it with learned potentials"}, "ground_state": {"method": "r²SCAN", "program": "our DFT code", "energy_above_hull_meV_per_atom": 11, "magnetic_order": "antiferromagnetic", "kind_of_order_is_decided_in_this_method": false}, "notes_on_the_results": {"notes": ["The remaining notes are on the crystal's structure and ground state.", "The magnetic order is undecided, since the lowest states are too close to rank with confidence.", "The gap depends on the order: in r²SCAN and on the same k-points, another state, with a net moment of 7.0 μB per formula unit, has a gap that is 0.05 eV narrower."]}, "run_times": {"this_property": ["Our DFT code, r²SCAN single point with Bader charges (32 atoms, 108 k-points, spin-polarised): 1.8 min on 16 vCPUs (Intel Xeon)."]}}